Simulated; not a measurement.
{"reaction": "Pt(MeCp)(CH3)(NH2)2 + NH3 → Pt(MeCp)(NH2)3 + CH4", "what": "Protolysis in the gas: the NH2 of NH3 takes the place of CH3 on Pt, and that leaves with its H.", "abbreviations": {"MeCp": "methylcyclopentadienyl, C6H7"}, "about": "One reaction of two uncharged molecules in the gas. The first is a precursor for atomic layer or chemical vapour deposition, a fragment of one or the product of its earlier exchanges, and the other a co-reactant, etchant, by-product or radical that it may meet. Such reactions run where doses overlap, and are only analogues of those on a surface. The reaction was listed by rule, so the same pair may react faster in another way, and its molecules may never have been made. Each is taken as a monomer, though some, such as BH3 and many of Al's, dimerise. Formulas show which atoms are joined, and no multiple bonds.", "method": {"program": "PySCF 2.15.1, in Gaussian basis sets with density fitting. Elements beyond Kr have scalar-relativistic core potentials, and lighter ones no relativity.", "search": "The learned potential OrbMol-v2 searched each molecule's shapes, conformers and spins. It sought the path from random guesses with the bonds half made, and by drawing the free molecules together, and followed each saddle down on both sides. Isomers of one complex are taken to interconvert freely.", "structures": "The lowest few forms of each molecule and the lowest path's saddles were relaxed in ωB97X-D3(BJ), in def2-TZVP with def2-SVP on C and H. So were that path's intermediates, and the reactants' complex and the deepest one where the potential binds them by over 34 kJ/mol, in one whole spin. That functional also gave the harmonic vibrations (by finite differences), the dipoles, the Mayer bond orders and the Hirshfeld charges, whose free atoms are spherical, spin-restricted Hartree–Fock ones.", "energies": "Single points on those structures in def2-TZVPD, with no counterpoise correction. ωB97M-V is the main method, and each molecule has the spin that is lowest in it. Open shells are unrestricted, and so is a singlet saddle, pair's complex or molecule with a partly filled d shell, where ωB97X-D3(BJ) finds that lower. Those states were tested for stability only in that functional, from which the others start. The d⁰ molecules of Cr, Ru and Os were tested too, unless a doubt says otherwise, but are taken as open shells only where all four functionals prefer that by 8 kJ/mol or more, since exact exchange favours it. Other singlet molecules are restricted and untested. r²SCAN has no exact exchange, and usually puts barriers too low. Spin–orbit coupling is left out, but for the levels of free O, OH and halogen atoms, which are from separate first-order PBE0 runs in our DFT code.", "thermal_terms": "Ideal gases at 1 bar, of rigid rotors with unscaled harmonic vibrations, each in one conformer. The entropy of modes under about 100 cm⁻¹ is damped by Grimme's formula. All the methods share these terms.", "rates": "Transition-state theory from the free reactants over each saddle, with Eckart's tunnelling. That is in series with their meeting, as hard spheres 5 Å across, and with the products' parting, by detailed balance with such a meeting (or for a single product, with its falling apart at kT/h). They're forward rates, in the limit of high pressure, with any complex in a steady state. An error of 10 kJ/mol changes one eightfold at 300 °C. The shared entropies' error can be tenfold too, and isn't in the spread."}, "known_errors": ["Against measurements on small molecules, ωB97M-V missed three of our five marks. Its reaction enthalpies are off by 7 kJ/mol on average (8%) in 27 cases with no transition metal, which passed, and by 20 (24%) in 14 with one, which missed. Its 16 rates of abstraction are off threefold on average, which passed. Its 12 other rates are off twentyfold, and their changes between like cases by 106%, which missed. The worst are its only two of transition metals: Ti(NMe2)4 with NH3 is ten million times too slow, for no known reason, and Fe(CO)4 with H2, which changes spin, 20,000 times too fast. Its 20 activation energies are off by 7 kJ/mol (42%), which missed. In that order CCSD(T), which lacks that Ti case, is off by 6%, 16%, elevenfold, eightfold and 21%. Four more cases have no calculated rate. Nearly all the rates are of silanes and germanes, and none is of Mo, W, Ru, Rh or Ir, nor of an exchange between centres, a silylation, an addition to an oxo or a transfer of O.", "In 47 random cases with a rate, most of them small, a separate search from other random starts gave one over ten times higher in 1 (2%), by 300,000 times, and over ten times lower in 2.", "DFT refines only the potential's lowest saddle for a stage, unless that fails. "], "molecules": {"Pt(MeCp)(CH3)(NH2)2": {"spin": "singlet", "reacting_bonds": ["Pt–C 2.04 Å, order 0.93"], "charges_e": ["Pt +0.56"], "dipole_D": 1.97, "symmetry_number": 1}, "NH3": {"spin": "singlet", "reacting_bonds": ["H–N 1.01 Å, order 1.00"], "dipole_D": 1.7, "symmetry_number": 3}, "Pt(MeCp)(NH2)3": {"spin": "singlet", "other_spins_over_it_kJ_mol": {"triplet": {"ωB97M-V": 37.6, "PW6B95-D3(BJ)": 24.5, "PBE0-D3(BJ)": 12.0, "r²SCAN-D4": -9.0}}, "reacting_bonds": ["Pt–N 2.01 Å, order 0.87"], "charges_e": ["Pt +0.58"], "dipole_D": 3.09, "symmetry_number": 1}, "CH4": {"spin": "singlet", "reacting_bonds": ["H–C 1.10 Å, order 1.00"], "dipole_D": 0.0, "symmetry_number": 12}}, "reaction_enthalpy_at_298_K_kJ_mol": {"ωB97M-V": 31.9, "PW6B95-D3(BJ)": 28.0, "PBE0-D3(BJ)": 31.0, "r²SCAN-D4": 24.4, "range": "7.5 kJ/mol, 26% of their mean size", "signs": "agree"}, "of_which_zero_point_kJ_mol": 0.6, "reaction_entropy_at_298_K_J_mol_K": -14.8, "ωB97M-V_reaction_free_energy_at_1_bar_kJ_mol": {"100 °C": 37.4, "200 °C": 38.9, "300 °C": 40.4, "400 °C": 42.0}, "paths": [{"whole_spin": "singlet", "tries": 200, "path": "The lowest found. A lower one may exist.", "stages": [{"saddle_between": "the reactants' complex and the products' complex, by descents on the potential, whose saddle is like this one", "imaginary_mode_cm-1": "1558i", "enthalpy_over_the_free_reactants_at_298_K_kJ_mol": {"ωB97M-V": 199.0, "PW6B95-D3(BJ)": 200.1, "PBE0-D3(BJ)": 179.2, "r²SCAN-D4": 166.4, "range": "33.7 kJ/mol, 18% of their mean size", "signs": "agree"}, "of_which_zero_point_kJ_mol": -4.2, "entropy_at_298_K_J_mol_K": -158.2, "parting": ["Pt–C 2.34 Å, order 0.44", "H–N 1.35 Å, order 0.37"], "forming": ["Pt–N 2.05 Å, order 0.70", "H–C 1.38 Å, order 0.50"], "charge_on_the_first_reactants_atoms_e": -0.02, "structure_Å": "Pt 0.00 0.00 0.00; C 1.76 1.45 0.51; H 1.73 2.53 0.72; H 2.72 1.20 0.03; H 1.73 0.97 1.50; C -2.45 -2.07 1.68; H -2.74 -3.02 2.16; H -3.33 -1.41 1.67; H -1.68 -1.59 2.31; C -1.93 -2.30 0.29; C -1.68 -3.49 -0.32; H -1.84 -4.47 0.13; C -1.19 -3.25 -1.68; H -0.91 -4.03 -2.39; C -1.14 -1.91 -1.90; H -0.83 -1.41 -2.82; C -1.56 -1.20 -0.66; H -2.38 -0.47 -0.81; N 0.95 -1.55 0.56; H 1.82 -1.50 1.07; H 0.58 -2.48 0.50; N -1.39 1.21 0.82; H -0.87 1.89 1.38; H -1.87 0.63 1.51; N -0.18 1.53 -1.36; H -1.06 2.01 -1.24; H -0.05 1.20 -2.31; H 0.86 1.67 -0.51"}]}], "rates": {"°C": [100, 200, 300, 400], "log10_rate_constant_cm3_per_molecule_and_s": {"ωB97M-V": [-41.6, -36.0, -32.2, -29.5], "PW6B95-D3(BJ)": [-41.7, -36.1, -32.3, -29.6], "PBE0-D3(BJ)": [-38.8, -33.8, -30.4, -27.9], "r²SCAN-D4": [-37.0, -32.4, -29.2, -26.9], "range": [4.7, 3.7, 3.1, 2.7]}, "ωB97M-V_log10_chance_per_collision": [-32.3, -26.8, -23.0, -20.3], "ωB97M-V_limited_at_300_°C_by": "a saddle", "ωB97M-V_tunnelling_factor_at_the_highest_saddle": [9.4, 3.2, 2.1, 1.7]}, "doubts": ["Some of these results are doubtful; see the notes after them."], "notes_on_the_results": {"doubts": ["Pt(MeCp)(NH2)3 is lower as a triplet in r²SCAN-D4 (9 kJ/mol), but every method's values are for the singlet."]}, "run_times": ["search over shapes, conformers and spins, with the learned potential OrbMol-v2, 4 runs (4 to 24 atoms): 9 to 224 s each on 4 vCPUs (AMD EPYC, Intel Xeon).", "ωB97X-D3(BJ) relaxations and vibrations, and single points in four functionals, in PySCF (24 atoms): 4,785 s on 8 vCPUs (AMD EPYC).", "ωB97X-D3(BJ) relaxations and vibrations, and single points in four functionals, in PySCF, 2 runs (4 to 5 atoms): 15 to 16 s each on 4 vCPUs (AMD EPYC).", "ωB97X-D3(BJ) relaxations and vibrations, and single points in four functionals, in PySCF (23 atoms): 8,959 s on 16 vCPUs (Intel Xeon).", "search for a reaction's path, with the learned potential OrbMol-v2, 2 runs (28 atoms): 1,420 to 1,624 s each on 16 vCPUs (AMD EPYC).", "ωB97X-D3(BJ) saddle search and vibrations, and single points in four functionals, in PySCF (28 atoms): 2,221 s on 16 vCPUs (AMD EPYC)."]}